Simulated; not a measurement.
{"material": "amorphous Si₆₆Y₃₄ oxide", "family": "silicate, aluminate and oxynitride glasses", "design": {"Al": 0, "Mg": 0, "Sr": 0, "La": 0, "Y": 34, "Sc": 0, "Ta": 0, "Ti": 0, "nitrogen": 0}, "nominal_atomic_percent": {"Si": 23.32, "Y": 12.01, "O": 64.66}, "method": "One small cell of this glass, which a learned potential quenched from the melt. r²SCAN in the DFT code relaxed the atoms without spin, in a cell whose volume the potential had set, and HSE06 was run on the result. A gap lies between a cell's highest filled and lowest empty levels at Γ, so tail and defect states count. The formation energy is from the elements' crystals and O₂ and N₂ molecules, with no correction. The quench is many orders of magnitude faster than any real melt's, and the glass has no hydrogen or pores, so a deposited film may be denser or lighter. This composition may crystallise or unmix when it is really melted.", "check_against_measurements": "None of these values has been checked against measurements.", "atoms_in_the_cell": {"O": 53, "Si": 19, "Y": 10}, "shows_crystalline_order": false, "formation_energy_ev_per_atom": -3.205, "r2scan_gap_ev": 4.922, "hse06_gap_ev": 6.013, "relaxation": {"converged": true, "steps": 7, "energy_change_ev": -0.112, "largest_force_left_ev_per_angstrom": 0.016}, "structure_from_the_learned_potential": {"cubic_cell_side_angstrom": 10.487, "positions_angstrom": {"O": [[2.738, 2.036, 5.751], [0.46, 0.735, 9.598], [6.224, 2.927, 1.637], [1.901, 3.357, 3.619], [1.261, 2.541, 7.96], [7.109, 8.59, 4.047], [6.015, 9.5, 6.384], [1.418, 5.945, 8.465], [0.045, 1.597, 4.925], [5.179, 5.492, 1.158], [10.062, 0.085, 2.964], [0.872, 9.222, 0.56], [8.284, 7.829, 1.549], [9.227, 2.139, 8.182], [3.633, 1.459, 8.043], [7.167, 3.727, 8.716], [2.3, 8.113, 5.97], [7.703, 9.296, 8.481], [6.371, 4.388, 3.787], [6.386, 6.824, 9.538], [6.038, 0.162, 1.402], [9.427, 6.468, 9.301], [6.986, 1.255, 7.512], [8.768, 4.126, 5.617], [5.032, 6.48, 4.32], [3.732, 6.737, 9.702], [0.094, 9.43, 5.291], [1.431, 6.716, 0.419], [9.617, 6.179, 6.831], [2.64, 5.712, 3.024], [5.374, 10.185, 8.922], [5.43, 7.966, 1.096], [4.714, 9.511, 4.083], [2.863, 8.482, 2.08], [4.732, 1.839, 10.424], [6.125, 5.268, 6.401], [7.431, 1.504, 10.137], [0.391, 7.506, 2.527], [1.646, 0.015, 7.088], [0.362, 8.285, 7.748], [0.603, 5.358, 4.841], [7.864, 5.022, 1.793], [10.317, 3.1, 10.427], [8.448, 2.729, 3.061], [4.049, 2.19, 3.238], [8.747, 6.477, 4.269], [3.027, 10.329, 10.077], [2.106, 10.463, 3.925], [2.688, 4.424, 10.409], [1.82, 1.2, 1.36], [0.226, 4.601, 2.293], [6.931, 0.674, 4.607], [4.093, 4.094, 5.052]], "Si": [[1.478, 8.005, 1.446], [0.576, 0.236, 4.27], [2.35, 5.867, 9.818], [1.158, 9.053, 6.55], [0.023, 6.736, 8.115], [7.678, 2.234, 8.671], [3.235, 2.842, 4.477], [6.576, 10.136, 7.74], [5.413, 5.046, 5.007], [1.315, 4.916, 3.448], [7.311, 3.745, 2.582], [1.507, 0.152, 0.165], [6.191, 1.59, 0.714], [4.171, 0.714, 9.335], [9.509, 5.503, 5.3], [2.253, 1.51, 7.177], [6.191, 9.743, 4.747], [5.12, 6.712, 0.079], [0.105, 2.253, 9.092]], "Y": [[3.242, 7.715, 4.136], [3.754, 0.106, 2.439], [8.461, 2.048, 5.278], [6.617, 6.758, 2.741], [3.842, 3.922, 1.628], [9.213, 8.563, 3.508], [10.479, 2.385, 2.05], [7.094, 8.958, 0.062], [7.468, 5.682, 8.004], [9.627, 6.077, 1.009]]}}, "structure_relaxed_by_dft": {"cubic_cell_side_angstrom": 10.487, "positions_angstrom": {"O": [[2.767, 2.062, 5.766], [0.532, 0.687, 9.554], [6.24, 2.912, 1.626], [1.896, 3.359, 3.609], [1.232, 2.556, 7.943], [7.088, 8.589, 4.014], [6.045, 9.481, 6.379], [1.413, 5.99, 8.456], [0.026, 1.624, 4.966], [5.153, 5.473, 1.128], [10.064, 0.118, 2.972], [0.888, 9.227, 0.617], [8.288, 7.834, 1.538], [9.228, 2.046, 8.189], [3.579, 1.448, 8.087], [7.247, 3.71, 8.75], [2.224, 8.09, 5.969], [7.716, 9.338, 8.495], [6.399, 4.384, 3.776], [6.397, 6.799, 9.514], [6.032, 0.154, 1.414], [9.418, 6.491, 9.293], [6.953, 1.274, 7.517], [8.77, 4.175, 5.671], [5.07, 6.469, 4.324], [3.746, 6.733, 9.678], [0.047, 9.447, 5.292], [1.441, 6.735, 0.418], [9.63, 6.243, 6.816], [2.635, 5.71, 3.002], [5.376, 10.177, 8.915], [5.452, 7.934, 1.073], [4.707, 9.513, 4.118], [2.866, 8.465, 2.143], [4.744, 1.828, 10.406], [6.122, 5.201, 6.39], [7.432, 1.462, 10.146], [0.376, 7.482, 2.523], [1.639, 0.035, 7.041], [0.334, 8.343, 7.782], [0.608, 5.387, 4.817], [7.864, 5.027, 1.769], [10.303, 3.024, 10.418], [8.468, 2.741, 3.058], [4.041, 2.168, 3.243], [8.749, 6.492, 4.259], [3.073, 10.284, 10.131], [2.081, 0.021, 3.957], [2.636, 4.448, 10.401], [1.827, 1.199, 1.355], [0.23, 4.596, 2.278], [6.961, 0.667, 4.618], [4.081, 4.118, 4.994]], "Si": [[1.492, 7.993, 1.48], [0.546, 0.259, 4.292], [2.347, 5.899, 9.798], [1.117, 9.064, 6.546], [0.015, 6.784, 8.117], [7.687, 2.2, 8.683], [3.231, 2.843, 4.466], [6.58, 10.143, 7.738], [5.426, 5.029, 4.991], [1.307, 4.92, 3.439], [7.317, 3.743, 2.567], [1.546, 0.135, 0.17], [6.185, 1.573, 0.713], [4.171, 0.69, 9.343], [9.524, 5.535, 5.299], [2.235, 1.528, 7.175], [6.205, 9.745, 4.744], [5.135, 6.695, 0.05], [0.108, 2.192, 9.078]], "Y": [[3.269, 7.688, 4.199], [3.727, 0.098, 2.493], [8.455, 2.093, 5.29], [6.631, 6.748, 2.734], [3.782, 3.959, 1.613], [9.201, 8.589, 3.491], [0.005, 2.376, 2.055], [7.091, 8.972, 0.06], [7.48, 5.649, 7.968], [9.633, 6.096, 1.007]]}}, "run_times": ["a learned potential's quench at 7 K/ps in LAMMPS, 4 melts to a run, 4 runs (399 atoms): 4,053 to 4,132 s each on 4 vCPUs (AMD EPYC).", "a learned potential's quench of 6 small cells in LAMMPS (82 atoms): 306 s on 4 vCPUs (AMD EPYC).", "r²SCAN relaxation, 6 runs (82 atoms): 29 to 74 s each on 16 vCPUs (AMD EPYC, Intel Xeon).", "r²SCAN single point, 6 runs (82 atoms): 5 to 11 s each on 16 vCPUs (AMD EPYC, Intel Xeon).", "HSE06 single point, 6 runs (82 atoms): 17 to 32 s each on 16 vCPUs (AMD EPYC)."]}